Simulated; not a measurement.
{"formula": "Cs2B2S7", "space_group": "C2/c", "property": "Bader charges", "method": {"name": "r²SCAN+rVV10, with Bader's analysis of the density", "program": "our DFT code", "known_error": "In our tests on over 100 crystals, our DFT code's and VASP's mean charges of an element differed by 0.01 e in the median, and by about 0.3 e at most, in perchlorates, where our DFT code's match a calculation with all the electrons."}, "notes": ["Sites are numbered by element in the order of the structure's list, and are given only where an element's atoms differ by 0.05 e or more.", "A Bader charge is not an oxidation state: in a salt it's usually smaller, and in an alloy it also counts how the atoms share the space.", "Our own script averages the atoms' charges, and gives any maximum of the density on a bond between two like atoms of a non-metal or metalloid to those atoms.", "The remaining notes are on the crystal's structure and ground state.", "The gap in r²SCAN+rVV10 is typically 20 to 30% too narrow, by our tests."], "structure": {"cell": {"a": 15.491, "b": 7.327, "c": 12.464, "beta": 125.09}, "sites": [["Cs", "8f", 0.1054, 0.2429, 0.0207], ["B", "8f", 0.1153, 0.2688, 0.3529], ["S", "4e", 0, 0.4358, 0.25], ["S", "8f", 0.0755, 0.0322, 0.2707], ["S", "8f", 0.1389, 0.2781, 0.5215], ["S", "8f", 0.2257, 0.3745, 0.3493]], "relaxed_in": "r²SCAN+rVV10", "starting_structure": "a guess, made by putting other elements into another crystal's structure, and relaxing or resizing it with learned potentials"}, "values": {"mean_charges_e": {"Cs": 0.83, "B": 1.66, "S": -0.71}, "charges_of_unlike_sites_e": {"S1": -1.1, "S2": -0.63, "S3": -0.65, "S4": -0.66}, "mean_basin_volumes_Å3": {"Cs": 38.3, "B": 3.5, "S": 28.9}}, "ground_state": {"method": "r²SCAN+rVV10", "program": "our DFT code", "energy_above_hull_meV_per_atom": 10, "magnetic_order": "none"}, "run_times": {"this_property": ["Our DFT code, r²SCAN+rVV10 single point with Bader charges (22 atoms, 72 k-points): 11 s on 16 vCPUs (AMD EPYC)."]}}